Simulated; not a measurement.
{"film": "amorphous In–Ga oxide (In:Ga = 1:5)", "defect": "one F in place of an O", "series": "F atoms in place of O in amorphous In–Ga oxide (In:Ga = 1:5), from site to site", "method": "Plane-wave PAW DFT in our DFT code, at the one k-point (¼, ¼, ¼) and at the film's own fixed lattice. r²SCAN found the structures, with the middle of a smooth cutoff at 330 eV in the searches and then at 540 eV. HSE06, DD-PBE0 and HISS are single points at those structures, at 510 eV. DD-PBE0 has 1/ε∞ = 0.298 of exact exchange, by the film's calculated ε∞, and HISS is a double range-separated hybrid. An even number of electrons was relaxed without spin, and then tested for a lower magnetic state in r²SCAN, but not in the hybrids. \"HSE06, relaxed\" is no single point, but has each structure converged again in HSE06. At each charge DFT relaxed starting structures about the site. Where a first round of those gave a form of the wanted sort, with an even number of electrons, a learned potential proposed more. The lowest form of that sort was taken, which needn't be the lowest in the cell. Where hops were searched, it then settled, step by step, into any lower minimum that it reaches with its charge kept, either over less than 0.2 eV or, if that minimum is no hop away, by a way no higher than its lowest hop. The film wasn't annealed about it. At +1 it's the ion F⁻ at the chosen O's site, or within 2.5 Å of it. At −1, r²SCAN searched for a form that traps two further electrons on metals, of which one lies within 4.2 Å of that site or of the ion. Where there is none, or the level (+1/−1) lies over the conduction edge, it's a shallow donor as far as this search shows, and any such trap is at most metastable. Its starts had the ion at or beside its site, so that form and level are for an ion that has had no time to diffuse away. Parting into a neutral vacancy and a distant ion is often lower, and is estimated apart, where both were calculated. That adds the vacancy's formation energy to that of the added ion that is its cell's lowest in r²SCAN, with no interaction or barrier. Charge 0 wasn't searched, since all three traps of one electron that we tested gave it to the band in a larger cell. A hop moves the defect by over 1.5 Å, or changes which anions are bonded to each other. It keeps its charge all the way, and in r²SCAN has a barrier back of at least 0.15 eV. Ways on which the charge leaves for a band weren't aimed at, and don't count. A move of under 2.5 Å counts only if the ion both loses a metal and gains one. Changing places with an O was hardly searched. A hop may only cross the void that it's in, and leaving that can take several times as much, so the lowest doesn't show how mobile it is. Its hops were aimed at places between the film's atoms. Most leave its own site vacant, though an O may move in. Those by way of a second vacancy, which may be far lower, weren't searched. A hop's barrier is r²SCAN's highest saddle over the start, with no zero-point energy or correction for images. Where it has several, those within 0.1 eV of that one were tested too, and some lower ones, as where its prefactor is large. Its rate adds the waiting time over any of them that lengthens the wait by a quarter or more in some method. An untested one may still be the slowest. A rate is along that one way, and counts no time in any minimum but the start. A hop's end may fall further. A single hop may be undone, so these aren't the activation energies of diffusion. Climbing-image nudged elastic bands (NEBs) ran towards the likeliest neighbouring minima. A saddle was sought at each hump, and any that converged was relaxed down both sides, until saddles, or NEBs with no hump, joined the two ends, or a few rounds had run. The lowest hops found are given, with each sort of end in turn. Rates are from harmonic transition-state theory with quantum modes and no thermal expansion, times Skodje and Truhlar's tunnelling factor for a parabolic barrier. A prefactor is one saddle's rate divided by exp(−barrier/kT), so it includes the zero-point energy, which the barrier leaves out. Every method's rate has r²SCAN's prefactor, in which any other mode within 15 cm⁻¹ of zero counts as 15. The modes are the whole cell's, at the lower cutoff. Structures and charges are r²SCAN's. A way that was still unjoined after a few rounds of NEBs was dropped, unless those put it under every joined hop, in which case more were run. In, Ga and Zn count as bonded to O, F or N within 2.65, 2.35 and 2.5 Å, and to Cl within 0.35 more. Two anions are bonded within 2.1 Å, or 2.3 with Cl. A metal's count of O leaves out an added O₂. Its bond to O is broken or made if it passes that length by 0.15 Å on both sides.", "film's_making": "The film is modelled by 8 cubic, periodic and stoichiometric cells of 180 atoms, with no surface and no hydrogen of their own. A learned potential cooled each from a melt, at 10 K/ps from 1,900 to 700 K, at no pressure. r²SCAN relaxed the cells to zero pressure, though a cube keeps a shear stress of about 1 GPa, and aged them: it put a vacancy (neutral, and +2) or a proton at each O, or a hydride beside each metal atom, relaxed, undid that and relaxed again, and kept any form that was over 0.04 eV lower with no O–O or metal–metal bond. A wider search can still find lower ones. A sputtered or ALD film isn't made so, and its structure may differ.", "known_errors": "At 14 sites of seven such defects in two compositions, r²SCAN's search was repeated with about twice the starts and paths. Two, of F and Cl in an O's place, found lower starts and hadn't ended. Of the others' 14 lowest barriers, eight stayed within 0.05 eV, and six fell, by 3 to 23%, so a lower hop is often missed. Converged again in cells four times as large, in r²SCAN at the lower cutoff, 13 barriers moved by 0.06 eV (root mean square; 4% of their mean), and one of them by about 20%. Another, which moves 26 atoms, didn't converge there. At the same structures, 94 r²SCAN barriers, none of them O₂'s, differed in VASP by 0.05 eV (root mean square; 4% of their mean), and the oxide ion's by 9%. Against the RPA at the same structures, 131 barriers of F, Cl, N₂ and the oxide ion differed by 8% in r²SCAN, 4% in HSE06, 5% in DD-PBE0 and 14% in HISS (root mean squares, over their mean of 1.3 eV). These defects' prefactors weren't tested, and nor was the harmonic approximation.", "lab_check": "We know of no measured barrier or rate that is surely this defect's, so these values are unchecked.", "cell": {"atoms": "In12 Ga60 O108", "side_Å": 12.98, "film's_density_g/cm³": 5.5}, "site": "cell 8, site 93 (InGa2), an O that was chosen at random, apart from its cell's others", "charges": [{"charge": "+1", "start": {"it_is": "a fluoride ion", "its_anions": [{"atom": "F", "its_metals_(and_how_many_O_each_has)": "Ga at 1.90 Å (3 O), Ga at 1.98 Å (3 O), In at 2.57 Å (5 O)", "Bader_charge_e": -0.79}]}, "search": "18 relaxations at neighbouring places, 14 NEBs and 13 saddles, some of which may be the same", "hops": [{"hop": "F moves to another place", "its_move_Å": 6.79, "its_metals": {"kept": "none", "lost": "InGa2", "gained": "Ga2"}, "from_its_site_at_the_start_and_the_end_Å": [0.1, 6.8], "an_O_ends_within_1_Å_of_where_it_was": true, "saddles_on_the_way": 3, "film's_change": {"furthest_move": "F by 6.79 Å", "move_over_0.5_Å": "1 F, 1 O and 1 Ga", "bonds_broken": "2 Ga–O", "bonds_made": "2 Ga–O"}, "saddle": {"its_unstable_mode_moves_most": "F", "its_anions": [{"atom": "F", "its_metals_(and_how_many_O_each_has)": "Ga at 1.92 Å (4 O), Ga at 1.97 Å (4 O)", "Bader_charge_e": -0.8}], "atoms_within_3.5_Å_of_the_moving_F_xyz": "F 0.00 0.00 0.00; Ga 0.63 1.68 -0.68; Ga -1.87 0.34 0.53; O 1.96 0.33 -1.14; O -1.23 1.96 -0.27; O 0.80 -2.13 0.80; Ga 2.01 -1.34 -0.35; O -2.02 -1.50 0.00; O -1.20 -0.03 2.25; Ga -0.08 -1.52 2.31; O 1.66 2.49 0.75; Ga -0.93 -3.07 0.20", "imaginary_wavenumber_cm⁻¹": 120}, "end": {"it_is": "a fluoride ion", "its_anions": [{"atom": "F", "its_metals_(and_how_many_O_each_has)": "Ga at 1.94 Å (4 O), Ga at 2.09 Å (4 O)", "Bader_charge_e": -0.8}]}, "end_over_the_start_eV": {"r²SCAN": 0.08, "HSE06": 0.07, "DD-PBE0": 0.08, "HISS": 0.13, "HSE06, relaxed": 0.07}, "barrier_eV": {"r²SCAN": 1.49, "HSE06": 1.54, "DD-PBE0": 1.58, "HISS": 1.72, "HSE06, relaxed": 1.54}, "barrier's_range_across_methods": {"eV": 0.23, "percent_of_their_mean": 15}, "zero-point_change_eV": 0.0, "rates": {"100 °C": {"prefactor_THz": 1.4, "log10_of_the_rate_per_second": {"r²SCAN": -7.9, "HSE06": -8.6, "DD-PBE0": -9.1, "HISS": -11.1, "HSE06, relaxed": -8.6}, "range_in_decades": 3.1}, "250 °C": {"prefactor_THz": 1.3, "log10_of_the_rate_per_second": {"r²SCAN": -2.2, "HSE06": -2.7, "DD-PBE0": -3.0, "HISS": -4.4, "HSE06, relaxed": -2.7}, "range_in_decades": 2.2}, "400 °C": {"prefactor_THz": 1.3, "log10_of_the_rate_per_second": {"r²SCAN": 1.0, "HSE06": 0.6, "DD-PBE0": 0.3, "HISS": -0.8, "HSE06, relaxed": 0.6}, "range_in_decades": 1.7}}}], "barriers_of_the_other_hops_that_were_found,_in_r²SCAN_at_the_lower_cutoff_eV": [1.58, 1.61, 1.61, 2.42, 2.59], "notes": ["r²SCAN's search also met a minimum 0.69 eV under the start, with the defect 2.7 Å away and 2 of the atoms moved by over 0.5 Å."]}], "note_on_the_runs": "A run of rough relaxations has up to four, with the time of all and the steps of the longest.", "run_times": ["rough r²SCAN relaxations of a search, in our DFT code, 5 runs (180 atoms): 741 to 1,114 s each on 4 vCPUs (AMD EPYC, AMD EPYC 9755).", "rough r²SCAN bands, with their saddles and descents, in our DFT code, 14 runs (180 atoms): 251 to 7,780 s each on 4 vCPUs (AMD EPYC, AMD EPYC 9755, Intel Xeon).", "r²SCAN saddle search and single point, in our DFT code (180 atoms): 334 s on 8 vCPUs (Intel Xeon).", "single points in HSE06, DD-PBE0, HISS, with the search for lower states, in our DFT code, 2 runs (180 atoms): 39 to 40 s each on one H100.", "HSE06 saddle search and single point, in our DFT code (180 atoms): 30 s on one H100.", "r²SCAN relaxation and single point, in our DFT code (180 atoms): 207 s on 8 vCPUs (Intel Xeon).", "HSE06 relaxation and single point, in our DFT code (180 atoms): 24 s on one H100.", "the whole cell's rough r²SCAN force constants, by finite differences, in our DFT code, 2 runs (180 atoms): 228 to 233 s each on one H100."]}